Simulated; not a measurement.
{"subject": "Diffusion of Si in place of Al, with one Al vacancy, along the (211) twin boundary of CuAl2 (θ phase)", "series": ["Vacancies, alone or with a guest, diffusing along the (211) twin boundary of CuAl2 (θ phase), in which the moving element changes", "Diffusion of Si in place of Al, with one Al vacancy, along grain boundaries of CuAl2 (θ phase), in which the boundary changes"], "method": "Plane-wave PAW r²SCAN, at a cutoff of 450 eV, with no spin–orbit coupling, zero-point energy, tunnelling or entropy. The periodic cell has 144 sites and one defect, 8.4 Å from its images. Its size is fixed, as are the atoms at its second boundary, 14.1 Å away. The perfect crystal's cell has 96 sites, and meshes that are about as dense. A learned potential proposed the defect's forms and the hops between them, some of several atoms at once, within about 4.5 Å of the boundary. An optimiser of ours then relaxed on r²SCAN's forces the forms that might be lowest, and the forms and saddles of the lowest routes, aiming at 0.03 eV/Å, on 5 k-points and with a Gaussian smearing of 0.25 eV. Those runs had no spin. It passed by those of the host's hops that the potential, corrected by the case's DFT results, put about 0.3 eV or more under their route's top. Hops in which atoms pass from site to site in a ring round the cell, or that take an antisite about half its width from the rest of the defect, were left out. Each relaxed hop was traced from end to end, in steps that move no atom by more than about 1 Å, so a short one may have no points but its ends and its top. No frequencies were calculated. Each energy is a single point on 27 k-points, with a search for lower electronic states, extrapolated from a smearing of 0.15 eV. There the program solves a few k-points and interpolates to the rest, and the search's trials take a coarser mesh. The other methods are such single points on r²SCAN's deciding structures, on 27 k-points, scaled to their own volume of CuAl2: PBEsol (360 eV, lengths × 1.0011) and RPBE (360 eV, lengths × 1.0199). Lengths, charges and moments are r²SCAN's. A route is a chain of hops that carries Si on without end, at least partly along the named direction, and its migration barrier is its highest point over that defect's lowest form. A guest and its vacancy or extra atom travel together, within about half the cell's width, so routes on which they part are left out. Of the host's atoms only Al was sent from site to site, so forms and routes with antisites weren't sought, though any that turned up count. They could raise or lower the barrier. Each migration barrier counts from the lowest state in its own cell, so where the boundary binds the mover it can have a higher one than the crystal and still carry more.", "known_errors": "In random cases without a gap, a second search, twice as hard and on another potential, changed the easiest direction's value by 0.03 eV on average (2% of the mean value), and by over 0.1 eV in 4 of 32, and the other direction's by 0.02 eV on average (1% of the mean value), and by over 0.1 eV in 3 of 32. In tests, mostly of metals' grain boundaries, a new search in a cell of about twice the area changed the easiest direction's value by 0.15 eV on average (8% of the mean value), and by over 0.1 eV in 7 of 12, and the other direction's by 0.13 eV on average (6% of the mean value), and by over 0.1 eV in 3 of 11. One ordered boundary or interface at 0 K isn't a real one, which is more disordered and has many routes. ", "lab_check": "Too few measurements could be compared to pass or fail our migration barriers in conducting compounds. The mean error of r²SCAN was 1.56 eV for 3 loosely measured activation energies of guests in films of TiN (205% of their size, with all of ours too high). Such measurements disagree widely, and a film may have open gaps between its grains.", "clean_boundary": {"method": "r²SCAN", "crystal": "θ phase", "disorientation_deg": 68.16, "energy_J_m2": 0.283, "excess_volume_A": -0.0, "work_of_separation_J_m2": 2.2, "roomiest_hole_radius_A": 2.11, "roomiest_hole_radius_in_the_bulk_A": 1.85, "repeat_in_coincidence_cells": 1, "found_by": "A search of 873 trials on interatomic potentials, ranked by the learned PET-MAD, varied the grains' slide, the boundary's number of atoms and its repeat, at the crystal's composition. r²SCAN relaxed the lowest candidates, and this is the lowest of those that ended soundly, or the simplest that ties with it."}, "doubts": ["At the boundary a lone Al vacancy's lowest form has antisites in r²SCAN. Those weren't sought systematically beside the guest, so the pair may be only metastable, and its values don't compare with that vacancy's."], "in_the_perfect_crystal": [{"defect": "Si in place of Al, with one Al vacancy", "searched": {"PET-MAD": {"starts": 122, "forms": 25, "paths": 82}, "r²SCAN": {"forms": 12, "paths": 3, "further_tops_looked_at": 2}}, "forms": [{"form": "A", "Si": {"neighbours_A": {"Cu": [2.46, 2.46, 2.53, 2.53], "Al": [2.58, 2.8, 2.8]}, "next_atom_beyond_those_A": 3.11, "Voronoi_volume_A3": 15.4, "from_the_nearest_Al_site_A": 0.06, "Bader_charge_e": -0.72}, "emptiest_Al_site_before_it_was_emptied": {"neighbours_A": {"Cu": [2.56, 2.56, 2.56, 2.56], "Al": [2.7, 2.85, 2.85, 3.07, 3.07, 3.07, 3.07, 3.19, 3.19, 3.19, 3.19]}, "next_atom_beyond_those_A": 4.24, "Voronoi_volume_A3": 15.6}, "nearest_atom_to_that_site_now_A": 2.58, "Si_to_that_A": 3.14, "over_the_lowest_form_eV": {"r²SCAN": 0.0}}, {"form": "B", "Si": {"neighbours_A": {"Cu": [2.48, 2.51, 2.52, 2.52], "Al": [2.56, 2.81, 2.85, 3.12]}, "next_atom_beyond_those_A": 3.12, "Voronoi_volume_A3": 15.8, "from_the_nearest_Al_site_A": 0.05, "Bader_charge_e": -0.7}, "emptiest_Al_site_before_it_was_emptied": {"neighbours_A": {"Cu": [2.56, 2.56, 2.56, 2.56], "Al": [2.7, 2.85, 2.85, 3.07, 3.07, 3.07, 3.07, 3.19, 3.19, 3.19, 3.19]}, "next_atom_beyond_those_A": 4.24, "Voronoi_volume_A3": 15.6}, "nearest_atom_to_that_site_now_A": 2.55, "Si_to_that_A": 3.02, "over_the_lowest_form_eV": {"r²SCAN": 0.02}}, {"form": "C", "Si": {"neighbours_A": {"Cu": [2.47, 2.47, 2.54, 2.54], "Al": [2.57]}, "next_atom_beyond_those_A": 2.84, "Voronoi_volume_A3": 15.4, "from_the_nearest_Al_site_A": 0.07, "Bader_charge_e": -0.68}, "emptiest_Al_site_before_it_was_emptied": {"neighbours_A": {"Cu": [2.56, 2.56, 2.56, 2.56], "Al": [2.7, 2.85, 2.85, 3.07, 3.07, 3.07, 3.07, 3.19, 3.19, 3.19, 3.19]}, "next_atom_beyond_those_A": 4.24, "Voronoi_volume_A3": 15.6}, "nearest_atom_to_that_site_now_A": 2.57, "Si_to_that_A": 3.13, "over_the_lowest_form_eV": {"r²SCAN": 0.04}}, {"form": "D", "Si": {"neighbours_A": {"Cu": [2.48, 2.48, 2.53, 2.53], "Al": [2.58]}, "next_atom_beyond_those_A": 2.84, "Voronoi_volume_A3": 15.9, "from_the_nearest_Al_site_A": 0.05, "Bader_charge_e": -0.59}, "emptiest_Al_site_before_it_was_emptied": {"neighbours_A": {"Cu": [2.56, 2.56, 2.56, 2.56], "Al": [2.7, 2.85, 2.85, 3.07, 3.07, 3.07, 3.07, 3.19, 3.19, 3.19, 3.19]}, "next_atom_beyond_those_A": 4.24, "Voronoi_volume_A3": 15.6}, "nearest_atom_to_that_site_now_A": 2.51, "Si_to_that_A": 2.81, "over_the_lowest_form_eV": {"r²SCAN": 0.07}}], "main_hops": [{"hop": 1, "between_forms": ["one that isn't listed", "one that isn't listed"], "atoms_that_move_A": [["Al", 2.64]], "Al_at_the_top": {"neighbours_A": {"Cu": [2.33, 2.33]}, "next_atom_beyond_those_A": 2.77, "Voronoi_volume_A3": 19.0, "Bader_charge_e": 1.25}, "top_over_the_lowest_form_eV": {"r²SCAN": 0.67}}, {"hop": 2, "between_forms": ["D", "D"], "atoms_that_move_A": [["Si", 2.76]], "Si_at_the_top": {"neighbours_A": {"Cu": [2.26, 2.26], "Al": [2.57, 2.57]}, "next_atom_beyond_those_A": 3.06, "Voronoi_volume_A3": 18.5, "Bader_charge_e": -0.69}, "top_over_its_two_ends_eV": {"r²SCAN": [0.68, 0.68]}, "top_over_the_lowest_form_eV": {"r²SCAN": 0.75}}], "lowest_route_in_any_direction": {"hops_in_a_repeat": 10, "repeat_A": 4.8, "highest_hop": 2, "migration_barrier_eV": {"r²SCAN": 0.75, "PBEsol": 0.78, "RPBE": 0.7}}}], "at_the_boundary": [{"defect": "Si in place of Al, with one Al vacancy", "searched": {"PET-MAD": {"starts": 700, "forms": 338, "paths": 752}, "r²SCAN": {"forms": 15, "paths": 8, "further_tops_looked_at": 22}}, "forms": [{"form": "A", "Si": {"height_A": 0.91, "neighbours_A": {"Cu": [2.41, 2.41, 2.46], "Al": [2.64, 2.67, 2.68, 2.75, 2.81]}, "next_atom_beyond_those_A": 3.04, "Voronoi_volume_A3": 15.0, "from_the_nearest_Al_site_A": 0.16}, "emptiest_Al_site_before_it_was_emptied": {"height_A": 1.32, "neighbours_A": {"Cu": [2.46, 2.49, 2.55, 2.56], "Al": [2.63, 2.86, 2.87, 3.06, 3.06, 3.07, 3.09]}, "next_atom_beyond_those_A": 3.13, "Voronoi_volume_A3": 15.5}, "nearest_atom_to_that_site_now_A": 2.34, "Si_to_that_A": 2.98, "over_the_lowest_form_eV": {"r²SCAN": 0.0}}, {"form": "B", "Si": {"height_A": 0.94, "neighbours_A": {"Cu": [2.39, 2.41, 2.48], "Al": [2.63, 2.64, 2.66, 2.79, 2.92]}, "next_atom_beyond_those_A": 3.02, "Voronoi_volume_A3": 14.8, "from_the_nearest_Al_site_A": 0.09, "Bader_charge_e": -1.11}, "emptiest_Al_site_before_it_was_emptied": {"height_A": 1.49, "neighbours_A": {"Cu": [2.57, 2.61, 2.64, 2.71], "Al": [2.64, 2.74, 2.86, 2.93, 2.98, 2.99, 3.0, 3.11, 3.2, 3.2]}, "next_atom_beyond_those_A": 3.93, "Voronoi_volume_A3": 15.4}, "nearest_atom_to_that_site_now_A": 2.39, "Si_to_that_A": 4.84, "over_the_lowest_form_eV": {"r²SCAN": 0.03}}, {"form": "C", "Si": {"height_A": 0.95, "neighbours_A": {"Cu": [2.42, 2.43, 2.48], "Al": [2.6, 2.63, 2.72, 2.81, 2.83]}, "next_atom_beyond_those_A": 3.09, "Voronoi_volume_A3": 15.0, "from_the_nearest_Al_site_A": 0.09}, "emptiest_Al_site_before_it_was_emptied": {"height_A": 1.32, "neighbours_A": {"Cu": [2.46, 2.49, 2.55, 2.56], "Al": [2.63, 2.86, 2.87, 3.06, 3.06, 3.07, 3.09]}, "next_atom_beyond_those_A": 3.13, "Voronoi_volume_A3": 15.5}, "nearest_atom_to_that_site_now_A": 2.31, "Si_to_that_A": 3.24, "over_the_lowest_form_eV": {"r²SCAN": 0.08}}, {"form": "D", "Si": {"height_A": 0.67, "neighbours_A": {"Cu": [2.44, 2.46, 2.6, 2.62], "Al": [2.63, 2.63, 2.64, 2.89, 3.03]}, "next_atom_beyond_those_A": 3.2, "Voronoi_volume_A3": 15.4, "from_the_nearest_Al_site_A": 0.08}, "emptiest_Al_site_before_it_was_emptied": {"height_A": 1.02, "neighbours_A": {"Cu": [2.46, 2.5, 2.55, 3.09], "Al": [2.7, 2.75, 2.9, 2.91, 2.98]}, "next_atom_beyond_those_A": 3.12, "Voronoi_volume_A3": 16.0}, "nearest_atom_to_that_site_now_A": 2.29, "Si_to_that_A": 3.27, "over_the_lowest_form_eV": {"r²SCAN": 0.31}}, {"form": "E", "Si": {"height_A": 1.35, "neighbours_A": {"Cu": [2.49, 2.52, 2.72], "Al": [2.69, 2.83, 2.85, 2.86, 2.9, 2.92, 3.11]}, "next_atom_beyond_those_A": 3.24, "Voronoi_volume_A3": 17.2, "from_the_nearest_Al_site_A": 0.13, "Bader_charge_e": -0.68}, "emptiest_Al_site_before_it_was_emptied": {"height_A": 0.72, "neighbours_A": {"Cu": [2.45, 2.52, 2.67, 2.71], "Al": [2.63, 2.74, 2.75, 2.83, 3.05, 3.06, 3.08, 3.2, 3.22]}, "next_atom_beyond_those_A": 3.81, "Voronoi_volume_A3": 15.4}, "nearest_atom_to_that_site_now_A": 2.16, "Si_to_that_A": 2.75, "over_the_lowest_form_eV": {"r²SCAN": 0.33}}, {"form": "F", "Si": {"height_A": 0.62, "neighbours_A": {"Cu": [2.39, 2.49, 2.62, 2.64], "Al": [2.49, 2.64, 2.8, 2.88]}, "next_atom_beyond_those_A": 3.18, "Voronoi_volume_A3": 16.9, "from_the_nearest_Al_site_A": 0.11, "Bader_charge_e": -1.01}, "emptiest_Al_site_before_it_was_emptied": {"height_A": 1.36, "neighbours_A": {"Cu": [2.51, 2.59, 2.6], "Al": [2.75, 2.83, 2.89, 2.91, 2.94, 3.04, 3.04, 3.06]}, "next_atom_beyond_those_A": 3.24, "Voronoi_volume_A3": 16.5}, "nearest_atom_to_that_site_now_A": 2.64, "Si_to_that_A": 2.83, "over_the_lowest_form_eV": {"r²SCAN": 0.48}}], "main_hops": [{"hop": 1, "between_forms": ["F", "E"], "atoms_that_move_A": [["Si", 2.82]], "Si_at_the_top": {"height_A": 1.43, "neighbours_A": {"Cu": [2.49, 2.79, 3.02], "Al": [2.52, 2.61, 2.66, 2.8, 2.88]}, "next_atom_beyond_those_A": 3.3, "Voronoi_volume_A3": 18.6, "Bader_charge_e": -1.17}, "top_over_its_two_ends_eV": {"r²SCAN": [0.24, 0.39]}, "top_over_the_lowest_form_eV": {"r²SCAN": 0.72}}, {"hop": 2, "between_forms": ["D", "one that isn't listed"], "atoms_that_move_A": [["Al", 2.4]], "Al_at_the_top": {"height_A": 0.1, "neighbours_A": {"Cu": [2.41], "Si": [2.51], "Al": [2.64]}, "next_atom_beyond_those_A": 2.92, "Voronoi_volume_A3": 19.1, "Bader_charge_e": 0.9}, "top_over_the_lowest_form_eV": {"r²SCAN": 0.83}}, {"hop": 3, "between_forms": ["F", "D"], "atoms_that_move_A": [["Al", 2.84]], "Al_at_the_top": {"height_A": 0.91, "neighbours_A": {"Cu": [2.37], "Si": [2.55], "Al": [2.7, 2.74, 2.82, 2.91]}, "next_atom_beyond_those_A": 3.08, "Voronoi_volume_A3": 19.9, "Bader_charge_e": 0.95}, "top_over_its_two_ends_eV": {"r²SCAN": [0.36, 0.53]}, "top_over_the_lowest_form_eV": {"r²SCAN": 0.84}}], "lowest_route_along_[01-1]": {"hops_in_a_repeat": 9, "repeat_A": {"[01-1]": 0.84, "normal to [01-1]": 4.8}, "highest_hop": 3, "migration_barrier_eV": {"r²SCAN": 0.84, "PBEsol": 0.82, "RPBE": 0.75}}, "lowest_route_along_the_normal_to_[01-1]": {"hops_in_a_repeat": 9, "repeat_A": {"[01-1]": 0.84, "normal to [01-1]": 4.8}, "highest_hop": 3, "migration_barrier_eV": {"r²SCAN": 0.84, "PBEsol": 0.82, "RPBE": 0.75}}}], "result": {"in the perfect crystal": {"migration_barrier_eV": {"r²SCAN": 0.75, "PBEsol": 0.78, "RPBE": 0.7}}, "along [01-1]": {"migration_barrier_eV": {"r²SCAN": 0.84, "PBEsol": 0.82, "RPBE": 0.75}}, "along the normal to [01-1]": {"migration_barrier_eV": {"r²SCAN": 0.84, "PBEsol": 0.82, "RPBE": 0.75}}, "segregation_energy_eV_negative_if_bound": {"r²SCAN": -0.61, "PBEsol": -0.59, "RPBE": -0.58}, "easiest_top_over_the_lowest_state_in_the_perfect_crystal_eV": {"r²SCAN": 0.23, "PBEsol": 0.23, "RPBE": 0.17}, "easiest_direction_less_the_perfect_crystal_eV": {"r²SCAN": 0.09, "PBEsol": 0.04, "RPBE": 0.05}, "agreement": "In r²SCAN the migration barrier is higher along the boundary. In PBEsol and RPBE the difference is within 0.05 eV of zero. They span 0.05 eV, or 56% of the largest.", "with_the_segregation_energy_counted": {"about": "That difference plus the segregation energy is the change in the activation energy of the flux that this defect carries, while it's dilute and in equilibrium with the perfect crystal. A strongly bound one soon fills its sites, and then gains less. Another defect may carry more.", "easiest_direction_less_the_perfect_crystal_eV": {"r²SCAN": -0.52, "PBEsol": -0.55, "RPBE": -0.53}, "agreement": "The methods agree on the sign. In r²SCAN, PBEsol and RPBE that flux has a lower activation energy along the boundary. They span 0.03 eV, or 5% of the largest."}, "log10_rates": {"about": "The common logarithm of (kT/h) exp(−E/kT), per second, with that migration barrier as E. The prefactor is assumed, and entropies and correlation are left out, so it may be off by a few powers of ten. It's for a defect that is already there.", "at_100_C": {"easiest direction": {"r²SCAN": 1.5, "PBEsol": 1.8, "RPBE": 2.8, "spread": 1.3}, "perfect crystal": {"r²SCAN": 2.8, "PBEsol": 2.4, "RPBE": 3.4, "spread": 1.0}}, "at_400_C": {"easiest direction": {"r²SCAN": 6.9, "PBEsol": 7.0, "RPBE": 7.5, "spread": 0.6}, "perfect crystal": {"r²SCAN": 7.5, "PBEsol": 7.3, "RPBE": 7.9, "spread": 0.6}}}}, "structures": {"of": "Si in place of Al, with one Al vacancy, at the boundary, relaxed in r²SCAN", "cell_A": [[6.8402, -4.8015, 0.0], [1.689, 9.603, 0.0], [0.0, 0.0, 28.1067]], "boundary_at_z_A": 14.05, "symbols": "Cu Cu Cu Cu Cu Cu Cu Cu Al Al Al Al Al Al Al Al Al Al Al Al Al Al Al Al Cu Cu Cu Cu Cu Cu Cu Cu Cu Cu Cu Cu Cu Cu Cu Cu Cu Cu Cu Cu Cu Cu Cu Cu Cu Cu Cu Cu Cu Cu Cu Cu Cu Cu Cu Cu Cu Cu Cu Cu Al Al Al Al Al Al Al Al Al Al Al Al Al Al Al Al Al Al Al Al Al Al Al Al Al Al Al Al Al Al Al Al Al Al Al Al Al Al Al Al Al Al Al Al Al Al Al Al Al Al Al Al Al Al Al Al Al Al Al Al Al Al Al Al Al Al Al Al Al Al Al Al Al Al Al Al Al Al Si", "lowest_form_A": [[1.46, 2.08, 0.71], [7.63, 3.55, 1.82], [1.59, 2.34, 26.37], [3.09, 0.71, 27.65], [2.31, 6.88, 0.71], [8.48, 8.35, 1.82], [2.43, 7.14, 26.37], [3.93, 5.51, 27.65], [5.3, 4.05, 1.02], [6.82, 1.18, 1.32], [2.38, 4.43, 1.5], [3.8, 1.88, 1.7], [5.43, 0.67, 26.75], [0.71, 0.08, 27.03], [3.82, 3.08, 27.09], [7.02, 2.82, 27.39], [6.14, 8.85, 1.02], [7.67, 5.98, 1.32], [3.22, 9.23, 1.5], [4.64, 6.68, 1.7], [6.27, 5.47, 26.75], [1.55, 4.88, 27.03], [4.67, 7.88, 27.09], [7.87, 7.62, 27.39], [5.32, 0.3, 3.06], [3.8, 1.77, 4.25], [2.29, 3.22, 5.42], [8.48, 4.71, 6.58], [6.14, 1.38, 7.76], [4.62, 2.86, 8.93], [3.13, 4.3, 10.14], [0.79, 0.96, 11.26], [6.96, 2.54, 12.34], [5.44, 4.09, 13.64], [6.95, 2.6, 14.78], [0.9, 1.12, 15.79], [3.18, 4.44, 17.11], [4.72, 3.01, 18.29], [6.25, 1.57, 19.46], [0.05, 0.08, 20.59], [2.4, 3.43, 21.79], [3.91, 1.96, 22.96], [5.4, 0.52, 24.16], [7.75, 3.89, 25.31], [6.17, 5.1, 3.06], [4.65, 6.56, 4.25], [3.13, 8.02, 5.42], [9.33, 9.52, 6.58], [6.98, 6.18, 7.74], [5.48, 7.66, 8.91], [3.99, 9.1, 10.12], [1.66, 5.79, 11.33], [7.81, 7.31, 12.33], [6.31, 8.89, 13.61], [7.86, 7.37, 14.76], [1.7, 5.97, 15.84], [4.09, 9.32, 17.04], [5.55, 7.83, 18.28], [7.08, 6.36, 19.42], [0.9, 4.9, 20.62], [3.24, 8.23, 21.77], [4.75, 6.76, 22.94], [6.24, 5.33, 24.16], [8.59, 8.69, 25.31], [1.45, 2.06, 3.27], [3.84, 4.24, 3.69], [6.15, 2.61, 3.72], [8.48, 4.72, 4.01], [5.3, 0.24, 5.63], [7.63, 2.38, 5.95], [2.31, 0.76, 6.08], [4.64, 2.92, 6.37], [2.29, 3.17, 7.98], [3.79, 0.53, 8.32], [6.96, 3.71, 8.38], [0.8, 1.03, 8.71], [6.14, 1.34, 10.3], [0.8, 3.47, 10.59], [3.17, 1.83, 10.78], [5.47, 4.04, 11.05], [3.11, 4.21, 12.73], [7.94, 4.76, 13.14], [4.71, 1.73, 13.06], [1.58, 1.99, 13.33], [1.61, 3.56, 15.43], [6.12, 0.26, 15.59], [4.6, 2.77, 15.75], [7.05, 2.67, 17.28], [4.68, 0.55, 17.77], [2.34, 2.14, 17.78], [0.08, 0.02, 18.02], [3.23, 4.56, 19.65], [0.88, 2.42, 20.0], [6.24, 4.03, 20.1], [3.89, 1.88, 20.42], [6.25, 1.65, 22.01], [4.75, 4.29, 22.34], [1.56, 1.1, 22.39], [7.74, 3.79, 22.74], [2.41, 3.49, 24.32], [7.74, 1.4, 24.61], [5.37, 3.0, 24.81], [3.07, 0.79, 25.09], [2.3, 6.86, 3.27], [4.69, 9.04, 3.68], [7.0, 7.42, 3.71], [9.32, 9.52, 4.02], [6.14, 5.03, 5.62], [8.48, 7.19, 5.95], [3.15, 5.56, 6.08], [5.49, 7.72, 6.36], [3.13, 7.96, 7.98], [4.63, 5.33, 8.32], [7.82, 8.51, 8.37], [1.64, 5.83, 8.74], [6.97, 6.13, 10.28], [1.65, 8.25, 10.58], [4.02, 6.63, 10.78], [6.32, 8.83, 11.04], [3.95, 8.92, 12.66], [8.72, 9.59, 13.07], [5.56, 6.52, 13.05], [2.34, 6.94, 13.53], [4.07, 5.53, 15.11], [6.98, 5.04, 15.63], [5.54, 7.72, 15.74], [7.9, 7.47, 17.28], [5.48, 5.35, 17.76], [3.19, 7.02, 17.62], [0.88, 4.82, 18.06], [4.09, 9.38, 19.64], [1.77, 7.21, 19.93], [7.07, 8.83, 20.11], [4.73, 6.68, 20.38], [7.09, 6.44, 21.99], [5.59, 9.1, 22.35], [2.41, 5.91, 22.4], [8.57, 8.58, 22.75], [3.26, 8.3, 24.31], [8.59, 6.2, 24.6], [6.21, 7.8, 24.8], [3.91, 5.6, 25.08], [3.17, 0.66, 14.96]], "top_of_the_easiest_route_A": [[1.46, 2.08, 0.71], [7.63, 3.55, 1.82], [1.59, 2.34, 26.37], [3.09, 0.71, 27.65], [2.31, 6.88, 0.71], [8.48, 8.35, 1.82], [2.43, 7.14, 26.37], [3.93, 5.51, 27.65], [5.3, 4.05, 1.02], [6.82, 1.18, 1.32], [2.38, 4.43, 1.5], [3.8, 1.88, 1.7], [5.43, 0.67, 26.75], [0.71, 0.08, 27.03], [3.82, 3.08, 27.09], [7.02, 2.82, 27.39], [6.14, 8.85, 1.02], [7.67, 5.98, 1.32], [3.22, 9.23, 1.5], [4.64, 6.68, 1.7], [6.27, 5.47, 26.75], [1.55, 4.88, 27.03], [4.67, 7.88, 27.09], [7.87, 7.62, 27.39], [5.32, 0.29, 3.06], [3.79, 1.75, 4.24], [2.28, 3.2, 5.41], [8.47, 4.68, 6.58], [6.12, 1.35, 7.71], [4.62, 2.83, 8.89], [3.11, 4.26, 10.1], [0.8, 0.89, 11.32], [6.82, 2.39, 12.38], [5.53, 4.16, 13.67], [7.13, 2.75, 14.8], [0.9, 1.24, 15.87], [3.23, 4.52, 17.13], [4.75, 3.05, 18.29], [6.27, 1.6, 19.45], [0.06, 0.12, 20.62], [2.41, 3.45, 21.79], [3.92, 1.98, 22.96], [5.41, 0.54, 24.17], [7.75, 3.89, 25.31], [6.16, 5.09, 3.06], [4.64, 6.55, 4.24], [3.13, 8.01, 5.41], [9.31, 9.47, 6.56], [6.97, 6.14, 7.76], [5.45, 7.59, 8.94], [3.97, 9.05, 10.14], [1.58, 5.72, 11.22], [7.83, 7.26, 12.33], [6.32, 8.94, 13.56], [7.93, 7.56, 14.77], [1.8, 6.03, 15.84], [4.09, 9.33, 17.1], [5.6, 7.87, 18.3], [7.11, 6.41, 19.46], [0.91, 4.92, 20.62], [3.25, 8.26, 21.78], [4.76, 6.78, 22.96], [6.25, 5.34, 24.17], [8.6, 8.69, 25.31], [1.45, 2.04, 3.26], [3.84, 4.22, 3.68], [6.15, 2.6, 3.71], [8.47, 4.7, 4.02], [5.28, 0.2, 5.61], [7.63, 2.35, 5.93], [2.3, 0.73, 6.07], [4.64, 2.89, 6.35], [2.28, 3.12, 7.96], [3.78, 0.47, 8.29], [6.95, 3.67, 8.36], [0.79, 0.98, 8.73], [6.11, 1.3, 10.24], [0.8, 3.39, 10.52], [3.18, 1.77, 10.68], [5.38, 3.97, 11.11], [7.84, 4.62, 12.99], [3.72, 2.72, 13.14], [3.26, 0.78, 15.02], [1.76, 3.6, 15.36], [6.18, 0.42, 15.49], [4.77, 2.93, 15.75], [7.12, 2.75, 17.32], [4.73, 0.58, 17.7], [2.4, 2.2, 17.74], [0.08, 0.1, 18.06], [3.26, 4.59, 19.67], [0.92, 2.45, 19.98], [6.24, 4.07, 20.11], [3.91, 1.91, 20.41], [6.26, 1.67, 22.01], [4.76, 4.31, 22.35], [1.58, 1.13, 22.4], [7.75, 3.81, 22.75], [2.42, 3.5, 24.32], [7.74, 1.41, 24.6], [5.37, 3.02, 24.82], [3.07, 0.81, 25.08], [2.3, 6.85, 3.27], [4.68, 9.02, 3.68], [7.0, 7.4, 3.71], [9.32, 9.5, 4.01], [6.13, 5.02, 5.62], [8.46, 7.15, 5.94], [3.14, 5.54, 6.06], [5.48, 7.68, 6.38], [3.12, 7.93, 7.98], [4.61, 5.29, 8.3], [7.78, 8.48, 8.36], [1.62, 5.8, 8.69], [6.97, 6.06, 10.3], [1.6, 8.18, 10.58], [3.97, 6.55, 10.8], [6.33, 8.77, 11.01], [3.96, 8.9, 12.72], [8.74, 9.49, 12.98], [5.59, 6.53, 13.05], [2.34, 6.7, 13.31], [4.13, 5.57, 15.09], [2.63, 8.4, 15.33], [7.03, 5.18, 15.57], [5.61, 7.76, 15.75], [7.95, 7.57, 17.32], [5.54, 5.4, 17.74], [3.25, 7.01, 17.75], [0.92, 4.9, 18.06], [4.1, 9.4, 19.66], [1.76, 7.25, 19.98], [7.09, 8.88, 20.12], [4.75, 6.72, 20.41], [7.1, 6.48, 22.02], [5.6, 9.12, 22.35], [2.42, 5.93, 22.4], [8.59, 8.61, 22.76], [3.26, 8.31, 24.32], [8.59, 6.21, 24.6], [6.21, 7.82, 24.81], [3.92, 5.61, 25.09], [1.34, 1.85, 13.48]]}, "run_times": ["search for forms and paths on the learned potential PET-MAD (143 atoms): 3,456 s on 16 vCPUs (Intel Xeon).", "r²SCAN relaxations of forms, paths and saddles in the DFT code, 10 runs (143 atoms): 18 to 102 s each on one H100.", "force constants on the learned potential PET-MAD, from which DFT's optimiser starts, 8 runs (143 atoms): 35 to 210 s each on 8 vCPUs (AMD EPYC).", "search for forms and paths on the learned potential PET-MAD, 10 runs (95 to 143 atoms): 2 to 1,032 s each on 8 vCPUs (AMD EPYC, Intel Xeon).", "r²SCAN single point, with a search for lower electronic states, in the DFT code, 4 runs (143 atoms): 32 to 35 s each on one H100.", "r²SCAN single point, with a search for lower electronic states, in the DFT code, 5 runs (143 atoms): 537 to 698 s each on 16 vCPUs (AMD EPYC 9755, Intel Xeon 6975P-C, Intel Xeon Platinum 8488C).", "PBEsol stresses of the perfect crystal, for its lattice, in the DFT code (6 atoms): 51 s on 16 vCPUs (AMD EPYC).", "PBEsol single point, with a search for lower electronic states, in the DFT code, 4 runs (143 atoms): 220 to 405 s each on 16 vCPUs (AMD EPYC 9755, Intel Xeon, Intel Xeon 6975P-C, Intel Xeon Platinum 8488C).", "RPBE stresses of the perfect crystal, for its lattice, in the DFT code (6 atoms): 49 s on 16 vCPUs (AMD EPYC).", "RPBE single point, with a search for lower electronic states, in the DFT code, 4 runs (143 atoms): 229 to 405 s each on 16 vCPUs (AMD EPYC, Intel Xeon, Intel Xeon 6975P-C, Intel Xeon Platinum 8488C).", "r²SCAN single point, with a search for lower electronic states, in the DFT code (144 atoms): 30 s on one H200.", "PBEsol single point, with a search for lower electronic states, in the DFT code (144 atoms): 15 s on one H200.", "RPBE single point, with a search for lower electronic states, in the DFT code (144 atoms): 20 s on one H200.", "r²SCAN relaxations of forms, paths and saddles in the DFT code, 11 runs (95 atoms): 62 to 311 s each on 8 vCPUs (AMD EPYC, AMD EPYC 9755, Intel Xeon).", "r²SCAN single point, with a search for lower electronic states, in the DFT code, 7 runs (95 to 96 atoms): 247 to 756 s each on 8 vCPUs (AMD EPYC, AMD EPYC 9755, Intel Xeon).", "PBEsol single point, with a search for lower electronic states, in the DFT code, 4 runs (95 to 96 atoms): 120 to 312 s each on 8 vCPUs (AMD EPYC, AMD EPYC 9755, Intel Xeon).", "RPBE single point, with a search for lower electronic states, in the DFT code, 4 runs (95 to 96 atoms): 93 to 191 s each on 8 vCPUs (AMD EPYC, AMD EPYC 9755)."]}